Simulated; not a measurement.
{"formula": "Cm2Ta2O7Cl2", "space_group": "C2/m", "property": "magnetic ordering temperature, exchange couplings and magnons", "method": {"name": "r²SCAN fit to collinear orders' energies, with a classical Monte Carlo", "program": "The DFT code and UppASD 6.0.2", "known_error": "Our tests had too few crystals with such spins to give its error."}, "notes": ["These values belong to the calculated collinear order, which may well not be the real one, and another order would have others.", "The couplings are from the energies of collinear orders, with the relaxed crystal held. 16 runs were made, in cells of up to 26 atoms. The k-meshes have 24 to 48 points.", "The Curie–Weiss temperature is much rougher than an ordering temperature, and can have the wrong sign where couplings compete.", "With the same couplings, quantum spins S would have mean-field and Curie–Weiss temperatures (S + 1)/S times as large as these classical ones.", "The remaining notes are on the crystal's structure and ground state.", "Nearly all the compounds of Cm from which the hull is built are copies of like elements' compounds, so a missing competing phase is likelier than usual.", "In a wide-gap oxide of Ti, V, Nb, Ta, Mo or W, the gap in r²SCAN is typically 0 to 15% below the measured edge of absorption, by our tests.", "With spin–orbit coupling a gap in r²SCAN is usually too narrow, so it needn't be nearer the real one than the gap without.", "r²SCAN can choose the wrong magnetic order, or give one to a crystal that really has none."], "caution": "Some of these results are doubtful; see the notes after them.", "structure": {"cell": {"a": 15.392, "b": 3.913, "c": 6.881, "beta": 113.73}, "sites": [["Cm", "4i", 0.3068, 0, 0.3351], ["Ta", "4i", 0.0346, 0, 0.2991], ["O", "2a", 0, 0, 0], ["O", "4i", 0.0811, 0, 0.6539], ["O", "4i", 0.1755, 0, 0.4321], ["O", "4i", 0.4537, 0, 0.6616], ["Cl", "4i", 0.3214, 0, 0.9337]], "relaxed_in": "r²SCAN", "starting_structure": "a guess, made by putting other elements into another crystal's structure, with its cell estimated from like compounds, by learned potentials and a fit to DFT's volumes"}, "values": {"neel_temperature_K": null}, "ground_state": {"method": "r²SCAN", "program": "dft", "energy_above_hull_meV_per_atom": 0, "magnetic_order": "antiferromagnetic"}, "notes_on_the_results": {"notes": ["Because of the f moments of Cm, none of the figures below is given as a value.", "They are fitted to E = −Σ J e·e over pairs of unit vectors, so a positive J favours parallel spins. There are 7 couplings, out to 7.9 Å, which take in those of longer bonds. Of the couplings, 2 are too small to tell from none, and taken as none. The fit has no separate term for 3 bonds within that reach, the shortest at 6.77 Å, so their couplings are either missing or taken in by others. The model lacks a coupling between spins two steps apart along a row of neighbours, at 7.8 Å, which no order in a merely doubled cell can show. The fit misses the energies by 0.02 meV per spin, where those energies span 6.7 meV per spin. The spins are Cm 7.0 μB, by the orders' net moments. Spin–orbit coupling is left out, and the functional describes the f moments of Cm badly, so what follows may be far from the truth.", "The chief couplings in meV, each with the first atom's number of such neighbours and how their spins lie: Cm–Cm −2.14 (2 at 3.91 Å, opposed), −2.13 (2 at 3.91 Å, half opposed), +0.21 (2 at 4.65 Å, half opposed), −0.09 (1 at 5.45 Å, opposed), −0.01 (4 at 7.92 Å, opposed).", "All of one atom's couplings add up to: Cm +4.42 meV. In such a sum each counts as positive where it favours this order. In the model, parallel spins lie 6.3 meV per spin above this order, with the structure held.", "Cooled in UppASD, the model ends in a spiral or canted state, 0.28 meV per spin below this order. That gain is 11.4% of the cooled state's energy. In that state the Cm–Cm pairs at 3.91 Å that are parallel in this order have a mean cosine of −0.26, and the Cm–Cm pairs at 3.91 Å that are opposed in this order have a mean cosine of −0.67.", "In a classical Monte Carlo (UppASD) the cooled state orders at 4.4 K, against 19 K in mean field. That state isn't the collinear order that was calculated. In two directions or three the order has next to no stiffness against a slow twist, since its couplings are weak there, or cancel. The Monte Carlo's figure then rests on what little holds the order together, and on the shape of the sample that was simulated, so it isn't given as a value. Whether and where the real crystal orders would also depend on quantum fluctuations and on the anisotropy, which is left out. The Curie–Weiss temperature is −32 K for these classical spins."]}, "run_times": {"this_property": ["r²SCAN single point, 12 runs (26 atoms, spin-polarised): from 11 s to 60 s (both of those: 36 k-points) on 16 vCPUs, summing to 5.3 min.", "r²SCAN single point, 4 runs (spin-polarised): from 22 s (13 atoms, 48 k-points) to 96 s (26 atoms, 24 k-points) on 4 vCPUs, summing to 4.2 min.", "UppASD, classical Heisenberg Monte Carlo temperature scan with the model's ground state (4 spins and 22 couplings per cell, supercells of some thousands of spins): 37 s on 16 vCPUs (AMD EPYC).", "Together these used 1.9 vCPU-hours."]}}